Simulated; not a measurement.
{"material": "I-42d AgAlTe₂(101) on I4/mmm Bi₂O₂Te(101)", "family": "junctions of semiconductors and insulators", "design": {"substrate": "Bi2O2Te", "film": "AgAlTe2", "fit": 1}, "method": "One abrupt interface between two stoichiometric slabs in vacuum, at 0 K, with the film strained to the substrate. Indices are on the axes of each space group's standard setting. Each crystal was relaxed beforehand in r²SCAN+rVV10 in VASP. The learned potential PET-MAD ranked its faces and endings, and with D3 chose the arrangement, and but for magnetic metals and some other magnets set the film's thinning and inner displacements and each slab's far face, which DFT holds as they are. r²SCAN+rVV10 in our DFT code (PAW, 480 eV, dipole correction) relaxed up to 6 Å on each side of the interface, and the same atoms of each slab alone, for up to three pairs of endings. The values are those of the pair with the highest work of separation less the cost of its two cuts, which is the potential's less what the bare slabs gain in DFT. Band edges are those of the unstrained bulk crystals in HSE06, plus any spin–orbit shift, lined up by the atoms' potentials in each slab's middle, and followed to the interface along any field there. The spin–orbit shifts of Bi₂O₂Te are HSE06's own, on that build. They're how far the whole zone's edges move, against the mean potential, when the coupling is turned on. The spin–orbit shifts of AgAlTe₂ are from r²SCAN in VASP.", "check_against_measurements": {"summary": "The valence offsets were compared with published measurements on 103 pairs, whatever face was measured, and the conduction offsets on 40, many of them derived from measured gaps. They were 0.91 and 0.93 eV off (root mean square). Half of the valence offsets were within 0.38 eV, but 19 missed by over 1 eV, and the worst by 3.9 eV. Sorted afterwards, those with a face that is said to be made neutral by a partly filled plane, or with a warning of a field, did no better than predicting no change, and those with a gap of over 6 eV were about 1.2 eV off. The work and the dipole are unchecked. About a fifth of the library was added after this comparison: most of its magnets, ordered alloys and semimetals, every crystal of over 24 atoms, and those with Pr, Nd or a noble gas.", "properties": {"valence offset": {"bar": "missed, with a mean error in a change of 0.92 eV, against a bar of 0.35 and 1.76 for predicting no change", "least_change_taken_as_resolved": "0.95 eV"}, "conduction offset": {"bar": "missed, with a mean error in a change of 0.70 eV, against a bar of 0.35 and 1.42 for predicting no change", "least_change_taken_as_resolved": "0.95 eV"}}}, "known_limit": "Our DFT code often warns that a k-mesh, which is shifted off Γ, lacks the crystal's symmetry. For 107 bulk crystals with that warning, the HSE06 gaps were within 0.1 eV of VASP's. Its effect on the slabs is untested.", "warnings": ["Nothing tests how far the two crystals would react in time, or whether this interface could be grown. Other faces, endings or oxygen contents can give very different values."], "caution": "Some of these results are doubtful; see the notes after them.", "substrate": {"formula": "Bi2O2Te", "space_group": "I4/mmm", "lattice_lengths_A": [3.98, 3.98, 12.696], "face": "(101)", "cells_in_the_ending": 1, "outer_planes_before_relaxing": "Bi, O at 0.4 Å, Te at 1.3 Å, O at 2.3 Å", "on_the_relaxed_bare_face": "each element's outermost atom lies at a depth of 0.0 Å for Bi, 0.3 Å for O and 0.9 Å for Te", "hse06_gap_eV": 0.1, "r2scan_rvv10_gap_without_spin_orbit_coupling_eV": 0.18, "spin_orbit_coupling_included": true, "bare_ionisation_energy_eV": 4.16, "bare_electron_affinity_eV": 4.06}, "film": {"formula": "AgAlTe2", "space_group": "I-42d", "lattice_lengths_A": [6.338, 6.338, 12.03], "face": "(101)", "cells_in_the_ending": 1, "outer_planes_before_relaxing": "Te, Al at 0.6 Å, Te at 1.3 Å, Al at 2.0 Å", "on_the_relaxed_bare_face": "each element's outermost atom lies at a depth of 0.0 Å for Te, 1.2 Å for Al and 3.2 Å for Ag", "note": "The lattice lengths are the unstrained crystal's, and the bare levels the strained film's.", "hse06_gap_eV": 1.96, "r2scan_rvv10_gap_without_spin_orbit_coupling_eV": 1.71, "spin_orbit_coupling_included": true, "bare_ionisation_energy_eV": 5.56, "bare_electron_affinity_eV": 3.6}, "fit": "3 cells of AgAlTe₂(101) on 5 of Bi₂O₂Te(101), with [13-1] along [1-5-1], in 132.4 Å² and 246 atoms; the film is strained by +4.7% and −2.1% in the plane and −1.7% along its normal", "values": {"valence_offset_eV": 0.18, "conduction_offset_eV": 2.04, "work_of_separation_J_per_m2": 0.63, "shortest_distance_across_A": 1.73, "interface_dipole_eV": 1.56, "alignment": "a broken gap (type III), with the lower conduction edge in Bi₂O₂Te and the higher valence edge in AgAlTe₂"}, "standard_errors": {}, "definitions": {"valence_offset_eV": "The film's valence edge less the substrate's.", "conduction_offset_eV": "The film's conduction edge less the substrate's.", "work_of_separation_J_per_m2": "The energy to part the interface into two relaxed slabs, with the film still strained.", "shortest_distance_across_A": "The shortest distance between an atom of the substrate and one of the film.", "interface_dipole_eV": "How far joining raises the film's levels against the substrate's, from where a common vacuum level puts them."}, "search": ["the learned potential PET-MAD, with D3's dispersion, relaxed 32 placings of 2 pairs of endings, and has a work of separation of 0.62 J/m² for this one", "Bi₂O₂Te ends, before relaxing and in one cell of its face, in Bi, O at 0.4 Å, Te at 1.3 Å, O at 2.3 Å", "AgAlTe₂ ends, before relaxing and in one cell of its face, in Te, Al at 0.6 Å, Te at 1.3 Å, Al at 2.0 Å"], "other_endings": ["in the same DFT with AgAlTe₂ ending in Ag, Te at 0.7 Å, Ag at 1.4 Å, Te at 2.2 Å, which ranks 0.19 J/m² behind: valence offset −0.36 eV, conduction offset +1.50 eV, dipole +0.94 eV and work of separation 0.43 J/m², with a bare ionisation energy of 5.48 eV for AgAlTe₂ and Ag–O nearest across (its joined cell's furthest atom, of Ag, moved 1.23 Å; less sure, for a rearranged joined cell and a rearranged bare slab)"], "bonding": "shortest distance across 1.73 Å (Al–O, the film's atom first); contacts within 1.17 times their covalent radii and 0.7 Å of both atoms' shortest: Al–O 1.5 per nm² at 1.73–1.74 Å, Te–Bi 1.5 per nm² at 3.24–3.29 Å", "structure": {"cell_A": [[-9.949, -6.653, 0.0], [9.949, -6.653, 0.0], [0.0, 0.0, 57.6]], "symbols": "Bi O Te O Bi Bi O Te O Bi Bi O Te O Bi Bi O Te O Bi Bi O Te O Bi Bi O Te O Bi Bi O Te O Bi Bi O Te O Bi Bi O Te O Bi Bi O Te O Bi Bi O Te O Bi Bi O Te O Bi Bi O Te O Bi Bi O Te O Bi Bi O Te O Bi Bi O Te O Bi Bi O Te O Bi Bi O Te O Bi Bi O Te O Bi Bi O Te O Bi Bi O Te O Bi Bi O Te O Bi Bi O Te O Bi Bi O Te O Bi Bi O Te O Bi Bi O Te O Bi Bi O Te O Bi Bi O Te O Bi Bi O Te O Bi Bi O Te O Bi Ag Te Ag Te Al Te Al Te Ag Te Ag Te Al Te Al Te Ag Te Ag Te Al Te Al Te Ag Te Ag Te Al Te Al Te Ag Te Ag Te Al Te Al Te Ag Te Ag Te Al Te Al Te Ag Te Ag Te Al Te Al Te Ag Te Ag Te Al Te Al Te Ag Te Ag Te Al Te Al Te Ag Te Ag Te Al Te Al Te Ag Te Ag Te Al Te Al Te Ag Te Ag Te Al Te Al Te", "substrate_atoms": 150, "positions_from_the_learned_potential_A": [[-5.98, -5.15, 6.76], [-3.98, -4.01, 7.02], [3.98, -7.37, 7.69], [-5.97, -4.39, 8.81], [-3.98, -3.24, 9.04], [-5.97, -6.18, 10.36], [-3.98, -4.95, 10.66], [3.98, -8.54, 11.6], [-5.97, -5.52, 12.55], [-3.98, -4.34, 12.92], [5.97, -7.28, 14.08], [-3.98, -6.11, 14.45], [3.98, -9.73, 15.4], [5.97, -6.71, 16.34], [-3.98, -5.53, 16.71], [5.97, -8.47, 17.88], [3.98, -7.3, 18.24], [-5.97, -4.27, 19.19], [5.97, -7.9, 20.14], [3.98, -6.72, 20.51], [-3.98, -3.01, 21.67], [3.98, -8.49, 22.04], [-5.97, -5.41, 23.07], [5.99, -9.13, 23.9], [3.97, -7.84, 24.35], [-3.99, -4.24, 25.25], [4.07, -9.65, 25.89], [-5.88, -6.78, 26.79], [-4.84, -3.55, 28.89], [3.89, -8.71, 28.0], [-2.0, -5.15, 6.76], [-0.0, -4.01, 7.02], [7.96, -7.37, 7.69], [-1.99, -4.39, 8.81], [-0.0, -3.24, 9.04], [-1.99, -6.18, 10.36], [0.0, -4.95, 10.66], [-1.99, -1.89, 11.6], [-1.99, -5.52, 12.55], [0.0, -4.34, 12.92], [-0.0, -0.63, 14.08], [-0.0, -6.11, 14.45], [-1.99, -3.08, 15.4], [-0.0, -0.05, 16.34], [0.0, -5.53, 16.71], [-0.0, -1.82, 17.88], [7.96, -7.3, 18.24], [-1.99, -4.27, 19.19], [0.0, -1.24, 20.14], [7.96, -6.72, 20.51], [-0.0, -3.01, 21.67], [-1.99, -1.84, 22.04], [-2.02, -5.44, 23.05], [0.03, -2.46, 23.95], [7.97, -7.93, 24.31], [0.0, -4.19, 25.6], [-2.09, -3.01, 25.91], [-2.02, -6.83, 26.83], [0.03, -3.39, 27.65], [-1.78, -2.18, 27.98], [1.98, -5.15, 6.76], [3.98, -4.01, 7.02], [-7.96, -7.37, 7.69], [1.99, -4.39, 8.81], [3.98, -3.24, 9.04], [1.99, -6.18, 10.36], [3.98, -4.95, 10.66], [1.99, -1.89, 11.6], [1.99, -5.52, 12.55], [3.98, -4.34, 12.92], [-5.97, -7.28, 14.08], [3.98, -6.11, 14.45], [1.99, -3.08, 15.4], [-5.97, -6.71, 16.34], [3.98, -5.53, 16.71], [-5.97, -8.47, 17.88], [-7.96, -7.3, 18.24], [1.99, -4.27, 19.19], [-5.97, -7.9, 20.14], [-7.96, -6.72, 20.51], [3.98, -3.01, 21.67], [1.99, -1.84, 22.04], [1.97, -5.5, 22.95], [-5.99, -9.1, 23.92], [-7.94, -7.95, 24.27], [3.95, -4.26, 25.64], [1.98, -2.99, 25.82], [1.93, -6.47, 26.7], [3.93, -3.45, 27.65], [2.0, -2.22, 27.91], [-0.01, -11.81, 6.76], [1.99, -10.66, 7.02], [0.0, -7.37, 7.69], [-0.0, -11.05, 8.81], [1.99, -9.89, 9.04], [-0.0, -12.83, 10.36], [1.99, -11.61, 10.66], [0.0, -8.54, 11.6], [0.0, -12.17, 12.55], [1.99, -11.0, 12.92], [1.99, -7.28, 14.08], [-7.96, -6.11, 14.45], [0.0, -9.73, 15.4], [1.99, -6.71, 16.34], [-7.96, -5.53, 16.71], [1.99, -8.47, 17.88], [0.0, -7.3, 18.24], [0.0, -10.92, 19.19], [1.99, -7.9, 20.14], [0.0, -6.72, 20.51], [1.99, -9.66, 21.67], [0.0, -8.49, 22.04], [0.01, -12.09, 23.08], [1.95, -9.11, 24.06], [0.01, -7.87, 24.35], [2.0, -10.69, 25.67], [-0.1, -9.66, 26.01], [-0.07, -0.05, 27.05], [2.04, -9.88, 27.69], [0.03, -8.83, 28.08], [5.96, -5.15, 6.76], [-1.99, -10.66, 7.02], [-3.98, -7.37, 7.69], [5.97, -4.39, 8.81], [-1.99, -9.89, 9.04], [5.97, -6.18, 10.36], [-1.99, -11.61, 10.66], [-3.98, -8.54, 11.6], [5.97, -5.52, 12.55], [-1.99, -11.0, 12.92], [-1.99, -7.28, 14.08], [7.96, -6.11, 14.45], [-3.98, -9.73, 15.4], [-1.99, -6.71, 16.34], [7.96, -5.53, 16.71], [-1.99, -8.47, 17.88], [-3.98, -7.3, 18.24], [5.97, -4.27, 19.19], [-1.99, -7.9, 20.14], [-3.98, -6.72, 20.51], [-1.99, -9.66, 21.67], [-3.98, -8.49, 22.04], [6.0, -5.43, 23.0], [-1.97, -9.14, 23.91], [-4.02, -7.96, 24.33], [-1.99, -10.92, 25.24], [-3.9, -9.74, 25.82], [6.02, -6.76, 26.56], [-1.54, -10.13, 28.81], [-4.13, -8.88, 27.9], [4.21, -3.47, 50.04], [2.21, -4.94, 50.84], [4.05, -6.3, 49.31], [-0.36, -2.23, 48.95], [1.23, -4.34, 48.53], [6.31, -6.35, 47.76], [-5.49, -8.44, 47.08], [2.8, -3.73, 46.49], [4.45, -5.84, 45.71], [-0.68, -1.2, 45.0], [1.13, -3.21, 44.3], [6.1, -5.31, 43.53], [1.14, -7.26, 42.93], [2.95, -2.64, 42.25], [4.46, -4.68, 41.57], [2.78, -6.62, 40.97], [1.13, -2.08, 40.2], [-0.68, -4.09, 39.49], [1.13, -6.1, 38.78], [-7.16, -8.2, 38.02], [4.45, -3.5, 37.42], [2.95, -5.53, 36.73], [4.46, -7.57, 36.05], [-0.53, -2.86, 35.46], [1.16, -4.91, 34.47], [6.0, -7.01, 34.04], [-5.43, -8.78, 33.29], [3.09, -4.41, 32.51], [4.58, -6.55, 31.88], [-0.32, -1.83, 31.17], [0.74, -4.16, 31.56], [6.23, -5.97, 30.0], [-2.42, -3.47, 50.04], [-4.43, -4.94, 50.84], [-2.59, -6.3, 49.31], [2.95, -8.89, 48.95], [-5.41, -4.34, 48.53], [-0.32, -6.35, 47.76], [-2.17, -1.79, 47.08], [-3.84, -3.73, 46.49], [-2.19, -5.84, 45.71], [2.64, -7.85, 45.0], [4.45, -9.86, 44.3], [-0.53, -5.31, 43.53], [-5.5, -7.26, 42.93], [-3.69, -2.64, 42.25], [-2.18, -4.68, 41.57], [-3.85, -6.62, 40.97], [4.45, -8.73, 40.2], [2.64, -10.74, 39.49], [-5.5, -6.1, 38.78], [6.1, -8.2, 38.02], [-2.18, -3.5, 37.42], [-3.69, -5.53, 36.73], [-2.18, -7.57, 36.05], [2.78, -9.52, 35.46], [-5.47, -4.94, 34.65], [-0.68, -6.99, 33.99], [-2.19, -2.36, 33.22], [-3.83, -4.48, 32.46], [-2.2, -6.47, 31.89], [3.0, -8.52, 31.17], [-5.46, -4.04, 30.44], [-0.5, -5.79, 30.06], [0.9, -10.13, 50.04], [-1.11, -11.6, 50.84], [-9.22, -6.3, 49.31], [-3.68, -8.89, 48.95], [-2.09, -10.99, 48.53], [-6.96, -6.35, 47.76], [1.14, -8.44, 47.08], [-0.52, -10.38, 46.49], [1.13, -12.49, 45.71], [-3.99, -7.85, 45.0], [-2.19, -9.86, 44.3], [-7.16, -5.31, 43.53], [7.77, -7.26, 42.93], [-0.37, -9.3, 42.25], [1.14, -11.33, 41.57], [9.42, -6.62, 40.97], [-2.19, -8.73, 40.2], [5.95, -4.09, 39.49], [7.76, -6.1, 38.78], [-0.53, -8.2, 38.02], [1.14, -10.15, 37.42], [-0.37, -12.19, 36.73], [1.14, -0.92, 36.05], [-3.85, -9.52, 35.46], [-2.15, -11.6, 34.63], [-7.34, -6.94, 34.02], [1.15, -8.98, 33.23], [-0.53, -11.06, 32.43], [-8.81, -6.37, 31.94], [-3.66, -8.5, 31.18], [-2.14, -10.58, 30.38], [-7.18, -5.96, 30.03]], "relaxed_positions_A": [[-5.98, -5.15, 6.76], [-3.98, -4.01, 7.02], [3.98, -7.37, 7.69], [-5.97, -4.39, 8.81], [-3.98, -3.24, 9.04], [-5.97, -6.18, 10.36], [-3.98, -4.95, 10.66], [3.98, -8.54, 11.6], [-5.97, -5.52, 12.55], [-3.98, -4.34, 12.92], [5.97, -7.28, 14.08], [-3.98, -6.11, 14.45], [3.98, -9.73, 15.4], [5.97, -6.71, 16.34], [-3.98, -5.53, 16.71], [5.97, -8.47, 17.88], [3.98, -7.3, 18.24], [-5.97, -4.27, 19.19], [5.97, -7.9, 20.14], [3.98, -6.72, 20.51], [-3.98, -3.01, 21.67], [3.98, -8.49, 22.04], [-5.95, -5.41, 23.07], [5.99, -9.14, 23.9], [3.98, -7.84, 24.36], [-3.99, -4.2, 25.28], [4.07, -9.62, 25.88], [-5.88, -6.79, 26.78], [-4.83, -3.57, 28.9], [3.9, -8.69, 28.05], [-2.0, -5.15, 6.76], [-0.0, -4.01, 7.02], [7.96, -7.37, 7.69], [-1.99, -4.39, 8.81], [-0.0, -3.24, 9.04], [-1.99, -6.18, 10.36], [0.0, -4.95, 10.66], [-1.99, -1.89, 11.6], [-1.99, -5.52, 12.55], [0.0, -4.34, 12.92], [0.0, -0.63, 14.08], [0.0, -6.11, 14.45], [-1.99, -3.08, 15.4], [0.0, -0.05, 16.34], [0.0, -5.53, 16.71], [0.0, -1.82, 17.88], [7.96, -7.3, 18.24], [-1.99, -4.27, 19.19], [0.0, -1.24, 20.14], [7.96, -6.72, 20.51], [0.0, -3.01, 21.67], [-1.99, -1.84, 22.04], [-2.02, -5.43, 23.05], [0.04, -2.46, 23.94], [7.99, -7.92, 24.32], [0.03, -4.18, 25.63], [-2.09, -3.01, 25.92], [-2.02, -6.82, 26.8], [0.03, -3.37, 27.66], [-1.78, -2.22, 28.02], [1.98, -5.15, 6.76], [3.98, -4.01, 7.02], [-7.96, -7.37, 7.69], [1.99, -4.39, 8.81], [3.98, -3.24, 9.04], [1.99, -6.18, 10.36], [3.98, -4.95, 10.66], [1.99, -1.89, 11.6], [1.99, -5.52, 12.55], [3.98, -4.34, 12.92], [-5.97, -7.28, 14.08], [3.98, -6.11, 14.45], [1.99, -3.08, 15.4], [-5.97, -6.71, 16.34], [3.98, -5.53, 16.71], [-5.97, -8.47, 17.88], [-7.96, -7.3, 18.24], [1.99, -4.27, 19.19], [-5.97, -7.9, 20.14], [-7.96, -6.72, 20.51], [3.98, -3.01, 21.67], [1.99, -1.84, 22.04], [1.97, -5.49, 22.95], [-5.99, -9.09, 23.9], [-7.94, -7.95, 24.27], [3.95, -4.25, 25.67], [1.98, -2.98, 25.85], [1.94, -6.47, 26.72], [3.96, -3.44, 27.67], [2.02, -2.18, 27.94], [-0.01, -11.81, 6.76], [1.99, -10.66, 7.02], [0.0, -7.37, 7.69], [-0.0, -11.05, 8.81], [1.99, -9.89, 9.04], [-0.0, -12.83, 10.36], [1.99, -11.61, 10.66], [0.0, -8.54, 11.6], [0.0, -12.17, 12.55], [1.99, -11.0, 12.92], [1.99, -7.28, 14.08], [-7.96, -6.11, 14.45], [0.0, -9.73, 15.4], [1.99, -6.71, 16.34], [-7.96, -5.53, 16.71], [1.99, -8.47, 17.88], [0.0, -7.3, 18.24], [0.0, -10.92, 19.19], [1.99, -7.9, 20.14], [0.0, -6.72, 20.51], [1.99, -9.66, 21.67], [0.0, -8.49, 22.04], [0.0, -12.09, 23.08], [1.94, -9.12, 24.07], [0.01, -7.87, 24.35], [2.01, -10.66, 25.7], [-0.08, -9.65, 26.02], [-0.08, -0.08, 27.02], [2.05, -9.84, 27.69], [0.01, -8.8, 28.1], [5.96, -5.15, 6.76], [-1.99, -10.66, 7.02], [-3.98, -7.37, 7.69], [5.97, -4.39, 8.81], [-1.99, -9.89, 9.04], [5.97, -6.18, 10.36], [-1.99, -11.61, 10.66], [-3.98, -8.54, 11.6], [5.97, -5.52, 12.55], [-1.99, -11.0, 12.92], [-1.99, -7.28, 14.08], [7.96, -6.11, 14.45], [-3.98, -9.73, 15.4], [-1.99, -6.71, 16.34], [7.96, -5.53, 16.71], [-1.99, -8.47, 17.88], [-3.98, -7.3, 18.24], [5.97, -4.27, 19.19], [-1.99, -7.9, 20.14], [-3.98, -6.72, 20.51], [-1.99, -9.66, 21.67], [-3.98, -8.49, 22.04], [6.02, -5.42, 22.98], [-1.96, -9.15, 23.91], [-4.03, -7.95, 24.32], [-1.99, -10.89, 25.27], [-3.9, -9.73, 25.82], [6.03, -6.74, 26.53], [-1.6, -10.1, 28.78], [-4.1, -8.89, 27.92], [4.19, -3.49, 50.03], [2.18, -4.95, 50.84], [4.02, -6.31, 49.31], [-0.39, -2.24, 48.95], [1.2, -4.35, 48.53], [6.28, -6.36, 47.76], [-5.52, -8.45, 47.08], [2.77, -3.74, 46.49], [4.42, -5.85, 45.71], [-0.71, -1.21, 45.0], [1.1, -3.22, 44.29], [6.07, -5.32, 43.52], [1.11, -7.27, 42.93], [2.92, -2.65, 42.24], [4.43, -4.69, 41.56], [2.76, -6.64, 40.96], [1.1, -2.09, 40.2], [-0.71, -4.1, 39.49], [1.1, -6.11, 38.78], [-7.19, -8.21, 38.01], [4.42, -3.51, 37.41], [2.92, -5.55, 36.73], [4.43, -7.58, 36.05], [-0.56, -2.87, 35.45], [1.21, -4.89, 34.44], [5.97, -7.02, 34.02], [-5.44, -8.77, 33.3], [3.07, -4.39, 32.44], [4.54, -6.57, 31.88], [-0.35, -1.82, 31.17], [0.67, -4.17, 31.61], [6.19, -5.97, 30.0], [-2.45, -3.49, 50.03], [-4.45, -4.95, 50.84], [-2.61, -6.31, 49.31], [2.92, -8.9, 48.95], [-5.44, -4.35, 48.53], [-0.35, -6.36, 47.76], [-2.2, -1.8, 47.08], [-3.86, -3.74, 46.49], [-2.21, -5.85, 45.71], [2.61, -7.86, 45.0], [4.42, -9.87, 44.29], [-0.56, -5.32, 43.52], [-5.52, -7.27, 42.93], [-3.72, -2.65, 42.24], [-2.21, -4.69, 41.56], [-3.88, -6.64, 40.96], [4.42, -8.74, 40.2], [2.61, -10.75, 39.49], [-5.53, -6.11, 38.78], [6.07, -8.21, 38.01], [-2.21, -3.51, 37.41], [-3.72, -5.55, 36.73], [-2.21, -7.58, 36.05], [2.76, -9.53, 35.45], [-5.5, -4.95, 34.65], [-0.7, -6.98, 33.99], [-2.21, -2.37, 33.21], [-3.85, -4.49, 32.47], [-2.23, -6.47, 31.89], [2.96, -8.55, 31.15], [-5.46, -4.08, 30.43], [-0.56, -5.76, 30.05], [0.87, -10.14, 50.03], [-1.14, -11.61, 50.84], [-9.25, -6.31, 49.31], [-3.71, -8.9, 48.95], [-2.12, -11.01, 48.53], [-6.98, -6.36, 47.76], [1.12, -8.45, 47.08], [-0.55, -10.39, 46.49], [1.1, -12.5, 45.71], [-4.02, -7.86, 45.0], [-2.21, -9.87, 44.29], [-7.19, -5.32, 43.52], [7.74, -7.27, 42.93], [-0.4, -9.31, 42.24], [1.11, -11.35, 41.56], [9.39, -6.64, 40.96], [-2.21, -8.74, 40.2], [5.93, -4.1, 39.49], [7.74, -6.11, 38.78], [-0.56, -8.21, 38.01], [1.11, -10.16, 37.41], [-0.4, -12.2, 36.73], [1.11, -0.93, 36.05], [-3.88, -9.53, 35.45], [-2.17, -11.6, 34.62], [-7.37, -6.95, 34.03], [1.12, -8.98, 33.24], [-0.56, -11.05, 32.41], [-8.84, -6.37, 31.95], [-3.69, -8.51, 31.17], [-2.16, -10.59, 30.35], [-7.21, -5.98, 30.04]], "largest_force_eV_per_A": 0.061}, "notes_on_the_results": {"warnings": ["Spin–orbit coupling may close or invert Bi₂O₂Te's gap, so its edges may be out by a few tenths of an eV.", "The gap is broken only by edges that were corrected afterwards, with no charge allowed to follow.", "The joined cell has rearranged, moving an atom of O in Bi₂O₂Te by 1.4 Å and an atom of Al in AgAlTe₂ by 1.2 Å, and another search could end elsewhere.", "The crystals have begun to react or mix, and the values include that. These atoms have lost at least half of their shortest bonds to their own crystal, and are bonded to the other: 1 O of Bi₂O₂Te (from Bi to Al).", "The comparison with measurements had no search of the whole zone, and took every spin–orbit shift from r²SCAN, so it doesn't test how the edges of Bi₂O₂Te are found here."]}, "run_times": ["structure search with the learned potential PET-MAD and D3 (246 atoms): 413 s on 16 vCPUs (Intel Xeon).", "r²SCAN+rVV10 potentials and edges of a bulk crystal in our DFT code, 2 runs (5 to 8 atoms): 5 s each on 16 vCPUs (AMD EPYC, Intel Xeon).", "HSE06 band edges of a bulk crystal in our DFT code, 2 runs (5 to 8 atoms): 6 to 17 s each on 16 vCPUs (AMD EPYC).", "r²SCAN+rVV10 relaxation of a slab in our DFT code, 5 runs (96 to 246 atoms): 104 to 1,815 s each on 16 vCPUs (Intel Xeon).", "r²SCAN+rVV10 single point of a slab in our DFT code, 5 runs (96 to 246 atoms): 81 to 614 s each on 16 vCPUs (Intel Xeon).", "HSE06 band edges of Bi₂O₂Te, at listed points and over the zone, in our DFT code (5 atoms): 12 s on 16 vCPUs (AMD EPYC).", "HSE06 band edges of Bi₂O₂Te over the zone, without and with spin–orbit coupling, each started from r²SCAN, in our DFT code (5 atoms): 234 s on 16 vCPUs (Intel Xeon).", "HSE06 band edges of AgAlTe₂, at listed points and over the zone, in our DFT code (8 atoms): 18 s on 16 vCPUs (AMD EPYC)."]}